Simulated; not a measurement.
{"series": "W clusters on hydroxylated α-Al₂O₃(0001), with 15.3 bridging OH per nm²", "what_changes": "the number of atoms", "about": "These values are gathered from the members' own records, and the series may have further members that aren't given here. A pair of members is compared in the methods that have both. The methods disagree on it if two put it in opposite orders, each by more than any stated margin, and it's otherwise too close to tell if one is within that margin. Signs are counted likewise. A percentage is null where the mean size is within the margin. Agreement between methods doesn't show that they're right.", "quantities": [{"quantity": "heaped less flat, for the whole cluster (positive if flat is lower), in eV", "methods_and_checks": ["Slab DFT in our DFT code, on the lowest flat and heaped clusters that a search with learned potentials and DFT found. Each semilocal method relaxed those, and any hybrid's or VASP's values are single points. A positive binding is a gain. One that breaks or much stretches a bond of the slab counts as reacted, and is used only where no other was found, or where most clusters react. A cluster is heaped if an atom sits on top of others, or stands over 1.2 Å above one and clearly further from the slab, so an upright one counts. Any other is called flat, and can be tilted, puckered or even three-dimensional. Either may be a saddle. This method missed our own marks against measurements. In r²SCAN+rVV10, dimers' binding on metals had a median error of 47% (0.09 eV; always guessing the measured median gives 34%), too strong in 6 of 14, with the right sign in 10 of 11 changes over 0.1 eV. Lone atoms' binding, nearly all on metals, had a median error of 26% (0.53 eV; always guessing the measured median gives 15%), too strong in 21 of 26, with the right sign in 48 of 62 changes over 0.1 eV. Whether the flat cluster of six is the lower gave the observed wetting in 50 of 59 pairs, and wrongly said 'wets' in 9 and 'does not wet' in 0, while guessing that metals alone are wetted gets 50. No nitride, silica or passivated face was among these. The search can miss a form's lowest cluster, and the slab, its mesh or a sheet's cell can be too small. A search of twice the effort from another seed, on 25 random pairs whose surface mostly stays intact, ended over 0.1 eV lower for 8 of 129 structures and as much higher for 1 (by at most 1.2 eV, or 11% of that one's binding against free atoms). It found 6 forms that the first hadn't, and missed 3. With a denser mesh (and a metal one layer thicker) or a wider sheet, the binding per atom of 12 clusters of four against free atoms moved by at most 0.09 eV (2%). Heaped less flat moved by at most 0.11 eV (10% of its mean size), but for one case whose new search missed the lowest heap, by 2.0 eV."], "members": [{"member": "2 atoms", "note": "Its flat form's atoms differ in height by 1.2 Å, so that form isn't a level layer. A reacted structure lies 1.5 eV lower in r²SCAN+rVV10. Its own record lists doubts.", "r²SCAN+rVV10": -0.16, "PBEsol": -0.07, "rev-vdW-DF2": -0.01, "HSE06+D3(BJ)": -0.14}, {"member": "3 atoms", "note": "Its flat form's atoms differ in height by 1.1 Å, so that form isn't a level layer. A reacted structure lies 1.9 eV lower in r²SCAN+rVV10. Its own record lists doubts.", "r²SCAN+rVV10": 0.07, "PBEsol": -0.05, "rev-vdW-DF2": -0.11}, {"member": "4 atoms", "note": "Its flat form's atoms differ in height by 0.8 Å, so that form isn't a level layer. A reacted structure lies 2.2 eV lower in r²SCAN+rVV10. Its own record lists doubts.", "r²SCAN+rVV10": -0.92, "PBEsol": -0.77, "rev-vdW-DF2": -0.59, "HSE06+D3(BJ)": -0.86}, {"member": "5 atoms", "note": "A reacted structure lies 2.0 eV lower in r²SCAN+rVV10. Its own record lists doubts.", "r²SCAN+rVV10": -4.41, "PBEsol": -4.39, "rev-vdW-DF2": -4.36}], "agreement": {"margin": 0.05, "all methods": {"on_each_member's_sign": {"agree": 2, "disagree": 1, "too_close_to_tell": 1}, "on_each_pair's_order": {"agree": 5, "disagree": 1}}, "PBEsol against r²SCAN+rVV10": {"on_each_member's_sign": {"agree": 3, "disagree": 0, "too_close_to_tell": 1}, "on_each_pair's_order": {"agree": 5, "disagree": 0, "too_close_to_tell": 1}, "mean_difference": 0.035, "mean_absolute_difference_as_percent_of_the_mean_size": 6.8, "mean_absolute_difference_in_changes_between_members_as_percent_of_their_mean_size": 6.2}, "rev-vdW-DF2 against r²SCAN+rVV10": {"on_each_member's_sign": {"agree": 2, "disagree": 1, "too_close_to_tell": 1}, "on_each_pair's_order": {"agree": 5, "disagree": 1}, "mean_difference": 0.0875, "mean_absolute_difference_as_percent_of_the_mean_size": 12.8, "mean_absolute_difference_in_changes_between_members_as_percent_of_their_mean_size": 11.5}, "HSE06+D3(BJ) against r²SCAN+rVV10": {"on_each_member's_sign": {"agree": 2, "disagree": 0}, "on_each_pair's_order": {"agree": 1, "disagree": 0}, "mean_difference": 0.04, "mean_absolute_difference_as_percent_of_the_mean_size": 7.4, "mean_absolute_difference_in_changes_between_members_as_percent_of_their_mean_size": 5.3}}}, {"quantity": "binding of the last atom, against a lone adatom, in eV", "methods_and_checks": ["Slab DFT in our DFT code, on the lowest flat and heaped clusters that a search with learned potentials and DFT found. Each semilocal method relaxed those, and any hybrid's or VASP's values are single points. A positive binding is a gain. One that breaks or much stretches a bond of the slab counts as reacted, and is used only where no other was found, or where most clusters react. A cluster is heaped if an atom sits on top of others, or stands over 1.2 Å above one and clearly further from the slab, so an upright one counts. Any other is called flat, and can be tilted, puckered or even three-dimensional. Either may be a saddle. This method missed our own marks against measurements. In r²SCAN+rVV10, dimers' binding on metals had a median error of 47% (0.09 eV; always guessing the measured median gives 34%), too strong in 6 of 14, with the right sign in 10 of 11 changes over 0.1 eV. Lone atoms' binding, nearly all on metals, had a median error of 26% (0.53 eV; always guessing the measured median gives 15%), too strong in 21 of 26, with the right sign in 48 of 62 changes over 0.1 eV. Whether the flat cluster of six is the lower gave the observed wetting in 50 of 59 pairs, and wrongly said 'wets' in 9 and 'does not wet' in 0, while guessing that metals alone are wetted gets 50. No nitride, silica or passivated face was among these. The search can miss a form's lowest cluster, and the slab, its mesh or a sheet's cell can be too small. A search of twice the effort from another seed, on 25 random pairs whose surface mostly stays intact, ended over 0.1 eV lower for 8 of 129 structures and as much higher for 1 (by at most 1.2 eV, or 11% of that one's binding against free atoms). It found 6 forms that the first hadn't, and missed 3. With a denser mesh (and a metal one layer thicker) or a wider sheet, the binding per atom of 12 clusters of four against free atoms moved by at most 0.09 eV (2%). Heaped less flat moved by at most 0.11 eV (10% of its mean size), but for one case whose new search missed the lowest heap, by 2.0 eV."], "members": [{"member": "2 atoms", "note": "Its flat form's atoms differ in height by 1.2 Å, so that form isn't a level layer. A reacted structure lies 1.5 eV lower in r²SCAN+rVV10. Its own record lists doubts.", "r²SCAN+rVV10": 3.7, "PBEsol": 4.71, "rev-vdW-DF2": 4.21, "HSE06+D3(BJ)": 3.25}, {"member": "3 atoms", "note": "Its flat form's atoms differ in height by 1.1 Å, so that form isn't a level layer. A reacted structure lies 1.9 eV lower in r²SCAN+rVV10. Its own record lists doubts.", "r²SCAN+rVV10": 4.24, "PBEsol": 5.25, "rev-vdW-DF2": 4.93}, {"member": "4 atoms", "note": "Its flat form's atoms differ in height by 0.8 Å, so that form isn't a level layer. A reacted structure lies 2.2 eV lower in r²SCAN+rVV10. Its own record lists doubts.", "r²SCAN+rVV10": 4.84, "PBEsol": 5.49, "rev-vdW-DF2": 4.88}, {"member": "5 atoms", "note": "A reacted structure lies 2.0 eV lower in r²SCAN+rVV10. Its own record lists doubts.", "r²SCAN+rVV10": 5.48, "PBEsol": 6.31, "rev-vdW-DF2": 5.92}, {"member": "6 atoms", "note": "A reacted structure lies 1.9 eV lower in r²SCAN+rVV10. Its own record lists doubts.", "r²SCAN+rVV10": 4.88, "PBEsol": 5.5, "rev-vdW-DF2": 5.01}], "agreement": {"margin": 0.05, "all methods": {"on_each_member's_sign": {"agree": 5, "disagree": 0}, "on_each_pair's_order": {"agree": 8, "disagree": 0, "too_close_to_tell": 2}}, "PBEsol against r²SCAN+rVV10": {"on_each_member's_sign": {"agree": 5, "disagree": 0}, "on_each_pair's_order": {"agree": 9, "disagree": 0, "too_close_to_tell": 1}, "mean_difference": 0.824, "mean_absolute_difference_as_percent_of_the_mean_size": 17.8, "mean_absolute_difference_in_changes_between_members_as_percent_of_their_mean_size": 27.1}, "rev-vdW-DF2 against r²SCAN+rVV10": {"on_each_member's_sign": {"agree": 5, "disagree": 0}, "on_each_pair's_order": {"agree": 8, "disagree": 0, "too_close_to_tell": 2}, "mean_difference": 0.362, "mean_absolute_difference_as_percent_of_the_mean_size": 7.8, "mean_absolute_difference_in_changes_between_members_as_percent_of_their_mean_size": 40.0}}}, {"quantity": "energy per atom over the bulk metal, in eV", "methods_and_checks": ["Slab DFT in our DFT code, on the lowest flat and heaped clusters that a search with learned potentials and DFT found. Each semilocal method relaxed those, and any hybrid's or VASP's values are single points. A positive binding is a gain. One that breaks or much stretches a bond of the slab counts as reacted, and is used only where no other was found, or where most clusters react. A cluster is heaped if an atom sits on top of others, or stands over 1.2 Å above one and clearly further from the slab, so an upright one counts. Any other is called flat, and can be tilted, puckered or even three-dimensional. Either may be a saddle. This method missed our own marks against measurements. In r²SCAN+rVV10, dimers' binding on metals had a median error of 47% (0.09 eV; always guessing the measured median gives 34%), too strong in 6 of 14, with the right sign in 10 of 11 changes over 0.1 eV. Lone atoms' binding, nearly all on metals, had a median error of 26% (0.53 eV; always guessing the measured median gives 15%), too strong in 21 of 26, with the right sign in 48 of 62 changes over 0.1 eV. Whether the flat cluster of six is the lower gave the observed wetting in 50 of 59 pairs, and wrongly said 'wets' in 9 and 'does not wet' in 0, while guessing that metals alone are wetted gets 50. No nitride, silica or passivated face was among these. The search can miss a form's lowest cluster, and the slab, its mesh or a sheet's cell can be too small. A search of twice the effort from another seed, on 25 random pairs whose surface mostly stays intact, ended over 0.1 eV lower for 8 of 129 structures and as much higher for 1 (by at most 1.2 eV, or 11% of that one's binding against free atoms). It found 6 forms that the first hadn't, and missed 3. With a denser mesh (and a metal one layer thicker) or a wider sheet, the binding per atom of 12 clusters of four against free atoms moved by at most 0.09 eV (2%). Heaped less flat moved by at most 0.11 eV (10% of its mean size), but for one case whose new search missed the lowest heap, by 2.0 eV."], "members": [{"member": "2 atoms", "note": "Its flat form's atoms differ in height by 1.2 Å, so that form isn't a level layer. A reacted structure lies 1.5 eV lower in r²SCAN+rVV10. Its own record lists doubts.", "r²SCAN+rVV10": 5.59, "PBEsol": 5.67, "rev-vdW-DF2": 5.37}, {"member": "3 atoms", "note": "Its flat form's atoms differ in height by 1.1 Å, so that form isn't a level layer. A reacted structure lies 1.9 eV lower in r²SCAN+rVV10. Its own record lists doubts.", "r²SCAN+rVV10": 4.79, "PBEsol": 4.71, "rev-vdW-DF2": 4.42}, {"member": "4 atoms", "note": "Its flat form's atoms differ in height by 0.8 Å, so that form isn't a level layer. A reacted structure lies 2.2 eV lower in r²SCAN+rVV10. Its own record lists doubts.", "r²SCAN+rVV10": 4.24, "PBEsol": 4.17, "rev-vdW-DF2": 3.97}, {"member": "5 atoms", "note": "A reacted structure lies 2.0 eV lower in r²SCAN+rVV10. Its own record lists doubts.", "r²SCAN+rVV10": 3.79, "PBEsol": 3.68, "rev-vdW-DF2": 3.48}, {"member": "6 atoms", "note": "A reacted structure lies 1.9 eV lower in r²SCAN+rVV10. Its own record lists doubts.", "r²SCAN+rVV10": 3.58, "PBEsol": 3.49, "rev-vdW-DF2": 3.31}], "agreement": {"margin": 0.04, "all methods": {"on_each_member's_sign": {"agree": 5, "disagree": 0}, "on_each_pair's_order": {"agree": 10, "disagree": 0}}, "PBEsol against r²SCAN+rVV10": {"on_each_member's_sign": {"agree": 5, "disagree": 0}, "on_each_pair's_order": {"agree": 10, "disagree": 0}, "mean_difference": -0.054, "mean_absolute_difference_as_percent_of_the_mean_size": 2.0, "mean_absolute_difference_in_changes_between_members_as_percent_of_their_mean_size": 8.0}, "rev-vdW-DF2 against r²SCAN+rVV10": {"on_each_member's_sign": {"agree": 5, "disagree": 0}, "on_each_pair's_order": {"agree": 10, "disagree": 0}, "mean_difference": -0.288, "mean_absolute_difference_as_percent_of_the_mean_size": 6.5, "mean_absolute_difference_in_changes_between_members_as_percent_of_their_mean_size": 6.8}}}]}